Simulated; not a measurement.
{"formula": "Gd2Sc2Ga2O", "space_group": "I4/mmm", "property": "plasma frequency and Fermi velocity", "method": {"name": "r²SCAN", "program": "The DFT code and BoltzTraP2 26.3.1", "known_error": "In our tests on 28 metals, its plasma frequencies missed the measured ones by 13% in the median and were mostly too high, most of all in the magnets Fe and FeSn, at 1.7 and 2.6 times the measured."}, "notes": ["BoltzTraP2 interpolated the bands from 480 irreducible k-points. The sums over the Fermi surface are at 300 K, without spin–orbit coupling. The plasma frequency is Drude's, unscreened. All electrons are taken to have one mean free path λ, which isn't calculated. Correlations that make electrons heavier are left out.", "These are the figures of the magnetic order that is given, and can change much with that order.", "The remaining notes are on the crystal's structure and ground state.", "r²SCAN can choose the wrong magnetic order in a metal."], "caution": "The crystal's structure or ground state is in some doubt; see the notes after the results.", "structure": {"cell": {"a": 4.31, "c": 15.491}, "sites": [["Gd", "4e", 0, 0, 0.1708], ["Sc", "4c", 0, 0.5, 0], ["Ga", "4e", 0, 0, 0.3725], ["O", "2a", 0, 0, 0]], "relaxed_in": "r²SCAN", "starting_structure": "a guess, made by putting other elements into another crystal's structure, and relaxing or resizing it with learned potentials"}, "values": {"plasma_frequency_eV": 2.44, "rms_fermi_velocity_1e5_m_per_s": 3.8, "resistivity_times_mean_free_path_1e-16_ohm_m2": 31.9, "lowest_plasma_frequency_eV": 1.39, "highest_plasma_frequency_eV": 2.82, "resistivity_times_mean_free_path_along_best_axis_1e-16_ohm_m2": 23.8, "resistivity_times_mean_free_path_along_worst_axis_1e-16_ohm_m2": 101}, "ground_state": {"method": "r²SCAN", "program": "dft", "energy_above_hull_meV_per_atom": 0, "magnetic_order": "antiferromagnetic", "kind_of_order_is_decided_in_this_method": false}, "notes_on_the_results": {"notes": ["The plasma frequency is 2.82 eV in the ab plane and 1.39 along c, with a root mean square of 2.44. On their own k-mesh, these sums have 0.33 states per eV and atom at the Fermi level.", "The resistivity times λ is 23.8 × 10⁻¹⁶ Ω m² in the ab plane and 101 along c, with a harmonic mean of 31.9.", "The remaining notes are on the crystal's structure and ground state.", "The magnetic order is undecided, since the lowest states are too close to rank with confidence."]}, "run_times": {"this_property": ["r²SCAN single point with band energies, 7 runs (14 atoms, 392 k-points, spin-polarised): from 50 s (bands at 84 k-points) to 2.5 min (bands at 320 k-points) on 16 vCPUs (Intel Xeon), summing to 11 min.", "BoltzTraP2, band interpolation and Boltzmann transport, 4 runs (14 atoms, 14 bands): from 4 s (40 irreducible k-points) to 5 s (480 irreducible k-points) on 4 vCPUs (Intel Xeon), summing to 17 s.", "Together these used 2.8 vCPU-hours."]}}